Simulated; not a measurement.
{"reaction": "Sn(CH3)4 + GeH4 → SnH(CH3)3 + GeH3CH3", "what": "Exchange of ligands in the gas: CH3 on Sn changes places with H on the Ge of GeH4.", "about": "One reaction of two uncharged molecules in the gas. The first is a precursor for atomic layer or chemical vapour deposition, a fragment of one or the product of its earlier exchanges, and the other a co-reactant, etchant, by-product or radical that it may meet. Such reactions run where doses overlap, and are only analogues of those on a surface. The reaction was listed by rule, so the same pair may react faster in another way, and its molecules may never have been made. Each is taken as a monomer, though some, such as BH3 and many of Al's, dimerise. Formulas show which atoms are joined, and no multiple bonds.", "method": {"program": "PySCF 2.15.1, in Gaussian basis sets with density fitting. Elements beyond Kr have scalar-relativistic core potentials, and lighter ones no relativity.", "search": "The learned potential OrbMol-v2 searched each molecule's shapes, conformers and spins. It sought the path from random guesses with the bonds half made, and by drawing the free molecules together, and followed each saddle down on both sides. Isomers of one complex are taken to interconvert freely.", "structures": "The lowest few forms of each molecule and the lowest path's saddles were relaxed in ωB97X-D3(BJ), in def2-TZVP with def2-SVP on C and H. So were that path's intermediates, and the reactants' complex and the deepest one where the potential binds them by over 34 kJ/mol, in one whole spin. That functional also gave the harmonic vibrations (by finite differences), the dipoles, the Mayer bond orders and the Hirshfeld charges, whose free atoms are spherical, spin-restricted Hartree–Fock ones.", "energies": "Single points on those structures in def2-TZVPD, with no counterpoise correction. ωB97M-V is the main method, and each molecule has the spin that is lowest in it. Open shells are unrestricted, and so is a singlet saddle, pair's complex or molecule with a partly filled d shell, where ωB97X-D3(BJ) finds that lower. Those states were tested for stability only in that functional, from which the others start. The d⁰ molecules of Cr, Ru and Os were tested too, unless a doubt says otherwise, but are taken as open shells only where all four functionals prefer that by 8 kJ/mol or more, since exact exchange favours it. Other singlet molecules are restricted and untested. r²SCAN has no exact exchange, and usually puts barriers too low. Spin–orbit coupling is left out, but for the levels of free O, OH and halogen atoms, which are from separate first-order PBE0 runs in our DFT code.", "CCSD(T)": "On restricted Hartree–Fock orbitals with a frozen core, in def2-TZVPP, plus MP2's change on going to def2-QZVPP. It isn't extrapolated to a complete basis. Transition metals' outer s and p shells, and the d shells of Ga to Br and In to I, are correlated in these valence bases with no counterpoise correction, which overbinds their saddles and complexes (by up to 26 kJ/mol, or 39%, in a few tests in MP2).", "thermal_terms": "Ideal gases at 1 bar, of rigid rotors with unscaled harmonic vibrations, each in one conformer. The entropy of modes under about 100 cm⁻¹ is damped by Grimme's formula. All the methods share these terms.", "rates": "Transition-state theory from the free reactants over each saddle, with Eckart's tunnelling. That is in series with their meeting, as hard spheres 5 Å across, and with the products' parting, by detailed balance with such a meeting (or for a single product, with its falling apart at kT/h). They're forward rates, in the limit of high pressure, with any complex in a steady state. An error of 10 kJ/mol changes one eightfold at 300 °C. The shared entropies' error can be tenfold too, and isn't in the spread."}, "known_errors": ["Against measurements on small molecules, ωB97M-V missed three of our five marks. Its reaction enthalpies are off by 7 kJ/mol on average (8%) in 27 cases with no transition metal, which passed, and by 20 (24%) in 14 with one, which missed. Its 16 rates of abstraction are off threefold on average, which passed. Its 12 other rates are off twentyfold, and their changes between like cases by 106%, which missed. The worst are its only two of transition metals: Ti(NMe2)4 with NH3 is ten million times too slow, for no known reason, and Fe(CO)4 with H2, which changes spin, 20,000 times too fast. Its 20 activation energies are off by 7 kJ/mol (42%), which missed. In that order CCSD(T), which lacks that Ti case, is off by 6%, 16%, elevenfold, eightfold and 21%. Four more cases have no calculated rate. Nearly all the rates are of silanes and germanes, and none is of Mo, W, Ru, Rh or Ir, nor of an exchange between centres, a silylation, an addition to an oxo or a transfer of O.", "In 47 random cases with a rate, most of them small, a separate search from other random starts gave one over ten times higher in 1 (2%), by 300,000 times, and over ten times lower in 2.", "DFT refines only the potential's lowest saddle for a stage, unless that fails. "], "molecules": {"Sn(CH3)4": {"spin": "singlet", "reacting_bonds": ["Sn–C 2.14 Å, order 1.02"], "charges_e": ["Sn +0.52"], "dipole_D": 0.0, "symmetry_number": 12}, "GeH4": {"spin": "singlet", "reacting_bonds": ["Ge–H 1.53 Å, order 0.96"], "charges_e": ["Ge +0.24"], "dipole_D": 0.0, "symmetry_number": 12}, "SnH(CH3)3": {"spin": "singlet", "reacting_bonds": ["Sn–H 1.72 Å, order 0.93"], "charges_e": ["Sn +0.47"], "dipole_D": 0.63, "symmetry_number": 3}, "GeH3CH3": {"spin": "singlet", "reacting_bonds": ["Ge–C 1.95 Å, order 1.06"], "charges_e": ["Ge +0.28"], "dipole_D": 0.73, "symmetry_number": 3}}, "reaction_enthalpy_at_298_K_kJ_mol": {"ωB97M-V": -2.5, "PW6B95-D3(BJ)": -3.1, "PBE0-D3(BJ)": -3.4, "r²SCAN-D4": -2.8, "CCSD(T)": 0.3, "range": "3.7 kJ/mol, of values near zero", "signs": "too near zero to tell"}, "of_which_zero_point_kJ_mol": 2.5, "reaction_entropy_at_298_K_J_mol_K": 20.3, "ωB97M-V_reaction_free_energy_at_1_bar_kJ_mol": {"100 °C": -10.3, "200 °C": -12.8, "300 °C": -15.3, "400 °C": -17.8}, "paths": [{"whole_spin": "singlet", "tries": 128, "path": "The lowest found. A lower one may exist.", "stages": [{"saddle_between": "the reactants' complex and the products' complex, by descents in DFT", "imaginary_mode_cm-1": "449i", "enthalpy_over_the_free_reactants_at_298_K_kJ_mol": {"ωB97M-V": 280.7, "PW6B95-D3(BJ)": 269.8, "PBE0-D3(BJ)": 267.5, "r²SCAN-D4": 266.3, "CCSD(T)": 281.2, "range": "14.9 kJ/mol, 5% of their mean size", "signs": "agree"}, "of_which_zero_point_kJ_mol": 3.5, "entropy_at_298_K_J_mol_K": -138.7, "parting": ["Sn–C 2.61 Å, order 0.36", "Ge–H 1.68 Å, order 0.50"], "forming": ["Sn–H 1.90 Å, order 0.38", "Ge–C 2.33 Å, order 0.51"], "other_bonds_between_the_two": ["Sn–Ge 2.95 Å, order 0.30"], "charge_on_the_first_reactants_atoms_e": 0.04, "structure_Å": "Sn 0.00 0.00 0.00; C 0.34 1.49 -1.47; H 0.13 1.07 -2.47; H 1.38 1.84 -1.45; H -0.35 2.33 -1.29; C -2.07 0.20 0.58; H -2.37 -0.65 1.22; H -2.72 0.22 -0.30; H -2.21 1.13 1.15; C 1.07 -0.12 1.83; H 1.40 -1.16 1.99; H 1.95 0.53 1.80; H 0.42 0.18 2.67; C 2.15 -1.02 -1.06; H 2.92 -1.80 -0.95; H 2.15 -0.72 -2.13; H 2.55 -0.16 -0.49; Ge 0.59 -2.75 -0.91; H -0.65 -3.74 -0.94; H -0.62 -1.58 -0.86; H 1.20 -3.13 0.46; H 1.26 -3.10 -2.25"}]}], "rates": {"°C": [100, 200, 300, 400], "log10_rate_constant_cm3_per_molecule_and_s": {"ωB97M-V": [-52.9, -44.4, -38.8, -34.9], "PW6B95-D3(BJ)": [-51.4, -43.2, -37.8, -34.0], "PBE0-D3(BJ)": [-51.0, -42.9, -37.6, -33.8], "r²SCAN-D4": [-50.9, -42.8, -37.5, -33.8], "CCSD(T)": [-53.0, -44.4, -38.9, -34.9], "range": [2.1, 1.6, 1.4, 1.1]}, "ωB97M-V_log10_chance_per_collision": [-43.4, -34.9, -29.4, -25.5], "ωB97M-V_limited_at_300_°C_by": "a saddle", "ωB97M-V_tunnelling_factor_at_the_highest_saddle": [1.1, 1.1, 1.1, 1.0]}, "run_times": ["search over shapes, conformers and spins, with the learned potential OrbMol-v2, 4 runs (5 to 17 atoms): 10 to 50 s each on 4 vCPUs (AMD EPYC, Intel Xeon).", "ωB97X-D3(BJ) relaxations and vibrations, and single points in four functionals, in PySCF (17 atoms): 384 s on 8 vCPUs (AMD EPYC).", "ωB97X-D3(BJ) relaxations and vibrations, and single points in four functionals, in PySCF, 3 runs (5 to 14 atoms): 24 to 308 s each on 4 vCPUs (AMD EPYC, Intel Xeon).", "search for a reaction's path, with the learned potential OrbMol-v2, 2 runs (22 atoms): 706 to 789 s each on 16 vCPUs (AMD EPYC).", "ωB97X-D3(BJ) saddle search and vibrations, and single points in four functionals, in PySCF (22 atoms): 3,625 s on 8 vCPUs (AMD EPYC).", "CCSD(T) in a triple-zeta basis, and MP2 in that and a quadruple-zeta one, in PySCF (22 atoms): 3,660 s on 32 vCPUs (AMD EPYC).", "CCSD(T) in a triple-zeta basis, and MP2 in that and a quadruple-zeta one, in PySCF, 2 runs (14 to 17 atoms): 773 to 1,463 s each on 16 vCPUs (AMD EPYC).", "CCSD(T) in a triple-zeta basis, and MP2 in that and a quadruple-zeta one, in PySCF, 2 runs (5 to 8 atoms): 44 to 70 s each on 4 vCPUs (AMD EPYC, Intel Xeon)."]}